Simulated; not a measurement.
{"material": "P-4m2 InGaAs₂(112) [zincblende (110)] on I4mm BaSrTi₂O₆(100) [perovskite (110)]", "family": "junctions of semiconductors and insulators", "design": {"substrate": "BaSrTi2O6", "film": "InGaAs2", "fit": 1}, "method": "One abrupt interface between two stoichiometric slabs in vacuum, at 0 K, with the film strained to the substrate. Indices are on the axes of each space group's standard setting. Each crystal was relaxed beforehand in r²SCAN+rVV10 in VASP. The learned potential PET-MAD ranked its faces and endings, and with D3 chose the arrangement, and but for magnetic metals and some other magnets set the film's thinning and inner displacements and each slab's far face, which DFT holds as they are. r²SCAN+rVV10 in our DFT code (PAW, 480 eV, dipole correction) relaxed up to 6 Å on each side of the interface, and the same atoms of each slab alone, for up to three pairs of endings. The values are those of the pair with the highest work of separation less the cost of its two cuts, which is the potential's less what the bare slabs gain in DFT. Band edges are those of the unstrained bulk crystals in HSE06, plus any spin–orbit shift from r²SCAN in VASP, lined up by the atoms' potentials in each slab's middle, and followed to the interface along any field there.", "check_against_measurements": {"summary": "The valence offsets were compared with published measurements on 103 pairs, whatever face was measured, and the conduction offsets on 40, many of them derived from measured gaps. They were 0.91 and 0.93 eV off (root mean square). Half of the valence offsets were within 0.38 eV, but 19 missed by over 1 eV, and the worst by 3.9 eV. Sorted afterwards, those with a face that is said to be made neutral by a partly filled plane, or with a warning of a field, did no better than predicting no change, and those with a gap of over 6 eV were about 1.2 eV off. The work and the dipole are unchecked. About a fifth of the library was added after this comparison: most of its magnets, ordered alloys and semimetals, every crystal of over 24 atoms, and those with Pr, Nd or a noble gas.", "properties": {"valence offset": {"bar": "missed, with a mean error in a change of 0.92 eV, against a bar of 0.35 and 1.76 for predicting no change", "least_change_taken_as_resolved": "0.95 eV"}, "conduction offset": {"bar": "missed, with a mean error in a change of 0.70 eV, against a bar of 0.35 and 1.42 for predicting no change", "least_change_taken_as_resolved": "0.95 eV"}}}, "known_limit": "An outer plane is only partly filled on BaSrTi₂O₆(100) (which keeps O₂ of a plane of O₄). Such a face's bare levels may be far from a real surface's, and so may the line-up where the crystals hardly bond. The comparison with measurements didn't count these among its partly filled polar planes. Our DFT code often warns that a k-mesh, which is shifted off Γ, lacks the crystal's symmetry. For 107 bulk crystals with that warning, the HSE06 gaps were within 0.1 eV of VASP's. Its effect on the slabs is untested.", "warnings": ["BaSrTi₂O₆ is a small ordered cell, which stands for a crystal whose mixed atoms are usually disordered. Its gap and band edges may differ from a random one's by a few tenths of an eV.", "InGaAs₂ is a small ordered cell, which stands for a crystal whose mixed atoms are usually disordered. Its gap and band edges may differ from a random one's by a few tenths of an eV.", "Nothing tests whether the two crystals would react, or whether this interface could be grown. Other faces, endings or oxygen contents can give very different values."], "caution": "Some of these results are doubtful; see the notes after them.", "substrate": {"formula": "BaSrTi2O6", "space_group": "I4mm", "lattice_lengths_A": [5.577, 5.577, 7.928], "face": "(100)", "cells_in_the_ending": 1, "outer_planes_before_relaxing": "O₂, BaSrTi₂O₂ at 1.4 Å, O₄ at 2.8 Å", "hse06_gap_eV": 3.31, "r2scan_rvv10_gap_without_spin_orbit_coupling_eV": 2.23, "spin_orbit_coupling_included": true, "bare_ionisation_energy_eV": 7.02, "bare_electron_affinity_eV": 3.72}, "film": {"formula": "InGaAs2", "space_group": "P-4m2", "lattice_lengths_A": [4.129, 4.129, 5.929], "face": "(112)", "cells_in_the_ending": 1, "outer_planes_before_relaxing": "InGaAs₂, InGaAs₂ at 2.2 Å", "note": "The lattice lengths are the unstrained crystal's, and the bare levels the strained film's.", "hse06_gap_eV": 0.56, "r2scan_rvv10_gap_without_spin_orbit_coupling_eV": 0.33, "spin_orbit_coupling_included": true, "bare_ionisation_energy_eV": 4.94, "bare_electron_affinity_eV": 4.38}, "fit": "1 cell of InGaAs₂(112) on 1 of BaSrTi₂O₆(100), with [1-10] along [010], in 44.2 Å² and 114 atoms; the film is strained by −4.5% and −4.7% in the plane and +3.5% along its normal", "values": {"valence_offset_eV": 3.12, "conduction_offset_eV": 0.37, "work_of_separation_J_per_m2": 1.02, "shortest_distance_across_A": 1.95, "interface_dipole_eV": 1.03, "alignment": "staggered (type II), with the lower conduction edge in BaSrTi₂O₆ and the higher valence edge in InGaAs₂"}, "standard_errors": {"valence_offset_eV": 0.2, "conduction_offset_eV": 0.2, "interface_dipole_eV": 0.2}, "definitions": {"valence_offset_eV": "The film's valence edge less the substrate's.", "conduction_offset_eV": "The film's conduction edge less the substrate's.", "work_of_separation_J_per_m2": "The energy to part the interface into two relaxed slabs, with the film still strained.", "shortest_distance_across_A": "The shortest distance between an atom of the substrate and one of the film.", "interface_dipole_eV": "How far joining raises the film's levels against the substrate's, from where a common vacuum level puts them.", "standard_errors": "Rough allowances for tied endings, a field in a slab, charge in r²SCAN's bands or a semimetal's gap on the k-mesh. They aren't statistical, and leave out the method's own error."}, "search": ["the learned potential PET-MAD, with D3's dispersion, relaxed 32 placings, and has a work of separation of 1.10 J/m² for this one", "BaSrTi₂O₆ ends, before relaxing and in one cell of its face, in O₂, BaSrTi₂O₂ at 1.4 Å, O₄ at 2.8 Å", "InGaAs₂ ends, before relaxing and in one cell of its face, in InGaAs₂, InGaAs₂ at 2.2 Å", "BaSrTi₂O₆'s indices are on its ordered cell's axes, and its (100) is the (110) face of its parent perovskite", "InGaAs₂'s indices are on its ordered cell's axes, and its (112) is the (110) face of its parent zincblende"], "other_endings": [], "bonding": "shortest distance across 1.95 Å (Ga–O, the film's atom first); contacts within 1.17 times their covalent radii and 0.7 Å of both atoms' shortest: Ga–O 2.3 per nm² at 1.95 Å, In–O 2.3 per nm² at 2.20 Å, As–Sr 2.3 per nm² at 3.17 Å, As–Ba 2.3 per nm² at 3.22 Å", "structure": {"cell_A": [[5.577, 0.0, 0.0], [0.0, 7.928, 0.0], [0.0, 0.0, 56.0]], "symbols": "O O Ba Sr Ti Ti O O O O O O Ba Sr Ti Ti O O O O O O Ba Sr Ti Ti O O O O O O Ba Sr Ti Ti O O O O O O Ba Sr Ti Ti O O O O O O Ba Sr Ti Ti O O O O O O Ba Sr Ti Ti O O O O As In Ga As As In Ga As As In Ga As As In Ga As As In Ga As As In Ga As As In Ga As As In Ga As As In Ga As As In Ga As As In Ga As", "substrate_atoms": 70, "positions_from_the_learned_potential_A": [[1.21, 2.05, 6.63], [4.34, 5.78, 6.63], [5.57, 7.88, 7.55], [5.55, 3.92, 7.8], [3.04, 5.9, 7.79], [2.51, 1.96, 7.79], [2.77, 7.87, 7.67], [2.8, 3.89, 7.79], [4.06, 5.95, 9.28], [1.21, 5.86, 8.98], [1.5, 1.87, 9.28], [4.34, 1.91, 9.0], [2.77, 3.93, 10.55], [2.8, 7.92, 10.54], [5.52, 1.98, 10.51], [0.05, 5.98, 10.51], [5.57, 3.87, 10.51], [0.02, 7.84, 10.52], [1.4, 1.91, 11.91], [4.18, 1.91, 11.91], [4.19, 5.87, 11.92], [1.39, 5.87, 11.92], [0.0, 7.89, 13.31], [0.0, 3.95, 13.31], [2.79, 5.95, 13.31], [2.79, 1.98, 13.31], [2.79, 7.84, 13.31], [2.79, 3.88, 13.31], [4.19, 5.87, 14.7], [1.39, 5.87, 14.7], [1.4, 1.91, 14.71], [4.18, 1.91, 14.71], [2.79, 3.93, 16.1], [2.79, 7.92, 16.1], [0.0, 1.98, 16.1], [0.0, 5.95, 16.1], [0.0, 3.88, 16.1], [0.0, 7.84, 16.1], [1.4, 1.91, 17.49], [4.18, 1.91, 17.49], [4.19, 5.87, 17.5], [1.39, 5.87, 17.5], [0.0, 7.89, 18.89], [0.0, 3.95, 18.89], [2.79, 5.95, 18.89], [2.79, 1.98, 18.89], [2.79, 7.84, 18.89], [2.79, 3.88, 18.89], [4.17, 5.92, 20.29], [1.39, 5.91, 20.36], [1.4, 1.92, 20.37], [4.18, 1.91, 20.27], [2.76, 3.9, 21.62], [2.81, 7.85, 21.6], [0.02, 1.85, 21.69], [0.01, 5.82, 21.69], [5.51, 3.95, 21.66], [0.02, 7.91, 21.74], [1.11, 2.06, 23.28], [4.0, 1.88, 22.94], [4.04, 5.96, 23.01], [1.14, 5.83, 23.28], [5.45, 7.85, 24.67], [5.39, 3.89, 24.58], [2.81, 5.8, 24.32], [2.83, 1.86, 24.29], [2.58, 7.93, 24.3], [2.73, 3.95, 24.33], [3.91, 5.94, 25.81], [4.04, 1.97, 25.67], [1.62, 3.6, 49.37], [2.81, 5.71, 48.55], [2.73, 1.67, 48.51], [1.37, 7.74, 49.15], [4.5, 1.65, 46.89], [0.47, 3.69, 46.97], [0.39, 7.66, 46.88], [4.52, 5.74, 46.66], [1.71, 7.62, 44.79], [3.23, 1.75, 44.64], [3.13, 5.68, 44.63], [1.67, 3.77, 44.61], [4.51, 5.66, 42.62], [0.45, 7.7, 42.52], [0.37, 3.73, 42.51], [4.51, 1.81, 42.41], [1.72, 3.7, 40.47], [3.24, 5.75, 40.36], [3.15, 1.78, 40.36], [1.72, 7.79, 40.25], [4.51, 1.75, 38.32], [0.45, 3.79, 38.21], [0.37, 7.76, 38.21], [4.51, 5.84, 38.1], [1.72, 7.73, 36.16], [3.24, 1.84, 36.05], [3.15, 5.81, 36.05], [1.72, 3.88, 35.95], [4.51, 5.78, 34.01], [0.45, 7.82, 33.9], [0.37, 3.85, 33.9], [4.51, 1.93, 33.79], [1.71, 3.82, 31.86], [3.25, 5.85, 31.73], [3.15, 1.9, 31.74], [1.73, 7.9, 31.66], [4.54, 1.86, 29.74], [0.49, 3.92, 29.56], [0.4, 7.86, 29.59], [4.52, 5.95, 29.49], [1.52, 7.81, 27.47], [3.07, 1.92, 27.62], [3.03, 5.92, 27.52], [1.59, 3.99, 27.25]], "relaxed_positions_A": [[1.21, 2.05, 6.63], [4.34, 5.78, 6.63], [5.57, 7.88, 7.55], [5.55, 3.92, 7.8], [3.04, 5.9, 7.79], [2.51, 1.96, 7.79], [2.77, 7.87, 7.67], [2.8, 3.89, 7.79], [4.06, 5.95, 9.28], [1.21, 5.86, 8.98], [1.5, 1.87, 9.28], [4.34, 1.91, 9.0], [2.77, 3.93, 10.55], [2.8, 7.92, 10.54], [5.52, 1.98, 10.51], [0.05, 5.98, 10.51], [5.57, 3.87, 10.51], [0.02, 7.84, 10.52], [1.4, 1.91, 11.91], [4.18, 1.91, 11.91], [4.19, 5.87, 11.92], [1.39, 5.87, 11.92], [0.0, 7.89, 13.31], [0.0, 3.95, 13.31], [2.79, 5.95, 13.31], [2.79, 1.98, 13.31], [2.79, 7.84, 13.31], [2.79, 3.88, 13.31], [4.19, 5.87, 14.7], [1.39, 5.87, 14.7], [1.4, 1.91, 14.71], [4.18, 1.91, 14.71], [2.79, 3.93, 16.1], [2.79, 7.92, 16.1], [0.0, 1.98, 16.1], [0.0, 5.95, 16.1], [0.0, 3.88, 16.1], [0.0, 7.84, 16.1], [1.4, 1.91, 17.49], [4.18, 1.91, 17.49], [4.19, 5.87, 17.5], [1.39, 5.87, 17.5], [0.0, 7.89, 18.89], [0.0, 3.95, 18.89], [2.79, 5.95, 18.89], [2.79, 1.98, 18.89], [2.79, 7.84, 18.89], [2.79, 3.88, 18.89], [4.16, 5.91, 20.28], [1.39, 5.9, 20.34], [1.4, 1.92, 20.35], [4.17, 1.91, 20.25], [2.75, 3.9, 21.63], [2.81, 7.85, 21.62], [0.02, 1.86, 21.69], [0.02, 5.83, 21.69], [5.51, 3.95, 21.64], [0.01, 7.9, 21.71], [1.1, 2.05, 23.26], [4.0, 1.88, 22.92], [4.04, 5.96, 23.0], [1.14, 5.83, 23.25], [5.46, 7.85, 24.67], [5.41, 3.89, 24.58], [2.83, 5.82, 24.33], [2.84, 1.87, 24.3], [2.61, 7.92, 24.28], [2.74, 3.94, 24.3], [3.95, 5.91, 25.79], [4.08, 1.97, 25.65], [1.61, 3.6, 49.37], [2.79, 5.71, 48.55], [2.71, 1.68, 48.51], [1.36, 7.75, 49.15], [4.49, 1.65, 46.89], [0.46, 3.7, 46.97], [0.37, 7.66, 46.88], [4.51, 5.75, 46.66], [1.7, 7.63, 44.79], [3.21, 1.76, 44.64], [3.12, 5.69, 44.63], [1.65, 3.78, 44.61], [4.5, 5.66, 42.62], [0.44, 7.71, 42.52], [0.35, 3.74, 42.51], [4.5, 1.82, 42.41], [1.71, 3.71, 40.47], [3.23, 5.75, 40.36], [3.14, 1.79, 40.36], [1.71, 7.8, 40.25], [4.5, 1.76, 38.32], [0.44, 3.8, 38.21], [0.35, 7.77, 38.21], [4.5, 5.84, 38.1], [1.71, 7.74, 36.16], [3.23, 1.85, 36.05], [3.14, 5.81, 36.05], [1.71, 3.89, 35.95], [4.5, 5.79, 34.01], [0.44, 7.83, 33.9], [0.35, 3.86, 33.9], [4.5, 1.94, 33.79], [1.69, 3.82, 31.85], [3.23, 5.85, 31.74], [3.14, 1.9, 31.75], [1.71, 7.9, 31.65], [4.53, 1.85, 29.73], [0.47, 3.91, 29.54], [0.4, 7.85, 29.57], [4.51, 5.95, 29.49], [1.53, 7.79, 27.43], [3.06, 1.93, 27.61], [3.05, 5.91, 27.52], [1.59, 4.01, 27.22]], "largest_force_eV_per_A": 0.015}, "notes_on_the_results": {"warnings": ["In r²SCAN's narrower gaps the two crystals' bands overlap, so charge that passes between them may make the offsets too small.", "The joined cell has rearranged, moving an atom of O in BaSrTi₂O₆ by 2.6 Å, and another search could end elsewhere."]}, "run_times": ["structure search with the learned potential PET-MAD and D3 (114 atoms): 305 s on 16 vCPUs (AMD EPYC).", "r²SCAN+rVV10 potentials and edges of a bulk crystal in our DFT code, 2 runs (4 to 10 atoms): 6 to 10 s each on 16 vCPUs (AMD EPYC).", "HSE06 band edges of a bulk crystal in our DFT code, 2 runs (4 to 10 atoms): 7 to 11 s each on 16 vCPUs (AMD EPYC).", "r²SCAN+rVV10 relaxation of a slab in our DFT code, 3 runs (44 to 114 atoms): 62 to 241 s each on 16 vCPUs (AMD EPYC, Intel Xeon).", "r²SCAN+rVV10 single point of a slab in our DFT code, 3 runs (44 to 114 atoms): 41 to 184 s each on 16 vCPUs (AMD EPYC, Intel Xeon)."]}